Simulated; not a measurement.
{"material": "P6₃/mmc Ti(0001) on Cmcm AgCuS(001)", "family": "metals on semiconductors and insulators", "design": {"substrate": "AgCuS", "film": "Ti", "fit": 1}, "method": "One abrupt interface between two stoichiometric slabs in vacuum, at 0 K, with the film strained to the substrate. Indices are on the axes of each space group's standard setting. Each crystal was relaxed beforehand in r²SCAN+rVV10 in VASP. The learned potential PET-MAD ranked its faces and endings, and with D3 chose the arrangement, and but for magnetic metals and some other magnets set the film's thinning and inner displacements and each slab's far face, which DFT holds as they are. r²SCAN+rVV10 in our DFT code (PAW, 480 eV, dipole correction) relaxed up to 6 Å on each side of the interface, and the same atoms of each slab alone, for up to three pairs of endings. The values are those of the pair with the highest work of separation less the cost of its two cuts, which is the potential's. Band edges are those of the unstrained bulk crystals in HSE06, plus any spin–orbit shift from r²SCAN in VASP, lined up by the atoms' potentials in each slab's middle, and followed to the interface along any field there.", "check_against_measurements": {"summary": "The barriers were compared with published measurements on 249 pairs, whatever face was measured and with a pair's two barriers related by its measured gap, and were 0.45 eV off for electrons and 0.53 for holes (root mean square), with the largest misses on wide gaps. Their differences between two substrates under one metal beat predicting none, though for electrons only narrowly without the gaps of over 5 eV, but those between two metals on one substrate didn't: they were 0.44 eV off against 0.38, though 70% of those measured at 0.2 eV or more had the right sign. The works were compared with those of 62 pairs, mostly from liquid drops on ceramics or glass and then raised by 28% (the median by which the solid metals' calculated surface energies exceed their liquids' measured surface tensions), and were 0.76 J/m² too high on average, most of all on nitrides, SiC and diamond, and their differences were worse than predicting none (1.04 against 0.54 J/m²). The dipole is unchecked. Where two metals' barriers were calculated to differ by 0.65 eV or more, the measured difference was typically a third of that, so a ranking of metals is the calculation's, and may not hold in real contacts. The 25 electron barriers that were calculated at 0.6 eV or less, with 1.5 eV or more for holes, were 0.5 eV too low on average. About a fifth of the library was added after this comparison: most of its magnets, ordered alloys and semimetals, every crystal of over 24 atoms, and those with Pr, Nd or a noble gas. Eleven electron barriers with those metals, seven of them Cr's, were then 0.77 eV off, or 0.43 without Cr on BN, which was 2.2 eV too low. Three more were stopped unfinished.", "properties": {"electron barrier": {"bar": "missed, with an error in a change of substrate of 0.63 eV, against a bar of 0.40 and 1.31 for predicting no change", "least_change_taken_as_resolved": "0.65 eV"}, "hole barrier": {"bar": "missed, with an error in a change of substrate of 0.80 eV, against a bar of 0.40 and 1.71 for predicting no change", "least_change_taken_as_resolved": "0.8 eV"}}, "failed": {"a barrier's change between two metals on one substrate": "an error of 0.44 eV, against a bar of 0.40 and 0.38 for predicting no change", "work of separation": "an error in a change of 1.04 J/m², against a bar of 0.45 and 0.54 for predicting no change"}}, "known_limit": "Against measurements of liquid metals on crystals with a gap, this method's works of separation did worse than predicting no change. They are those of ideal, clean faces, and can be many times the measured ones, above all on diamond, SiC and nitrides. Where a line on other endings gives only their values, their warnings weren't printed. Such an ending may have a field, charge in its bands, next to no gap or rearranged atoms, as about half of those in a test of junctions did.", "warnings": ["Nothing tests whether the two crystals would react, or whether this interface could be grown. Other faces, endings or oxygen contents can give very different values."], "caution": "Some of these results are doubtful; see the notes after them.", "substrate": {"formula": "AgCuS", "space_group": "Cmcm", "lattice_lengths_A": [3.934, 6.718, 8.112], "face": "(001)", "cells_in_the_ending": 4, "outer_planes_before_relaxing": "Cu₂S₂, Ag₄ at 2.0 Å", "hse06_gap_eV": 1.13, "r2scan_rvv10_gap_without_spin_orbit_coupling_eV": 0.47, "spin_orbit_coupling_included": true, "bare_ionisation_energy_eV": 5.09, "bare_electron_affinity_eV": 3.96}, "film": {"formula": "Ti", "space_group": "P6_3/mmc", "lattice_lengths_A": [2.93, 2.93, 4.638], "face": "(0001)", "cells_in_the_ending": 1, "outer_planes_before_relaxing": "Ti, Ti at 2.3 Å", "note": "The lattice lengths are the unstrained crystal's, and the bare levels the strained film's.", "bare_work_function_eV": 4.65}, "fit": "7 cells of Ti(0001) on 4 of AgCuS(001), with [1-540] along [1-10], in 52.9 Å² and 107 atoms; the film is strained by +1.5% and +0.1% in the plane and −0.4% along its normal", "values": {"electron_barrier_eV": 0.81, "hole_barrier_eV": 0.31, "work_of_separation_J_per_m2": 3.71, "shortest_distance_across_A": 2.35, "interface_dipole_eV": -0.12}, "standard_errors": {"work_of_separation_J_per_m2": 0.02, "electron_barrier_eV": 0.22, "hole_barrier_eV": 0.22, "interface_dipole_eV": 0.2, "shortest_distance_across_A": 0.02}, "definitions": {"electron_barrier_eV": "The substrate's conduction edge less the Fermi level.", "hole_barrier_eV": "The Fermi level less the substrate's valence edge.", "work_of_separation_J_per_m2": "The energy to part the interface into two relaxed slabs, with the film still strained.", "shortest_distance_across_A": "The shortest distance between an atom of the substrate and one of the film.", "interface_dipole_eV": "How far joining raises the film's levels against the substrate's, from where a common vacuum level puts them.", "standard_errors": "Rough allowances for tied endings, a field in a slab, charge in r²SCAN's bands or a semimetal's gap on the k-mesh. They aren't statistical, and leave out the method's own error."}, "search": ["the learned potential PET-MAD, with D3's dispersion, relaxed 64 placings of 3 pairs of endings, and has a work of separation of 3.94 J/m² for this one", "AgCuS(001) is made neutral by a partly filled outer plane, and ends, before relaxing and in 4 cells of its face, in Cu₂S₂, Ag₄ at 2.0 Å", "Ti ends, before relaxing and in one cell of its face, in Ti, Ti at 2.3 Å"], "other_endings": ["in the same DFT with AgCuS ending in Cu₄S₃, Ag₄ at 2.0 Å, which ranks 0.01 J/m² behind: electron barrier 0.61 eV, hole barrier 0.51 eV, dipole −0.06 eV and work of separation 3.76 J/m² (its joined cell's furthest atom, of Cu, moved 2.33 Å; less sure, for charge in r²SCAN's own bands, states deep in a bare slab's gap, a rearranged joined cell and a rearranged bare slab)", "in the same DFT with AgCuS ending in S, Ag₄ at 2.0 Å, which ranks 0.48 J/m² behind: electron barrier 0.77 eV, hole barrier 0.35 eV, dipole +0.12 eV and work of separation 3.29 J/m² (its joined cell's furthest atom, of Ag, moved 2.46 Å; less sure, for charge in r²SCAN's own bands, states deep in a bare slab's gap, a rearranged joined cell and a rearranged bare slab)", "another pair of endings ties with the first, in this ranking or in the potential's alone, so its values could have come first"], "bonding": "shortest distance across 2.35 Å (Ti–S, the film's atom first); contacts within 1.17 times their covalent radii and 0.7 Å of both atoms' shortest: Ti–S 11.4 per nm² at 2.35–2.69 Å, Ti–Cu 7.6 per nm² at 2.77–2.88 Å, Ti–Ag 22.7 per nm² at 2.78–3.00 Å", "structure": {"cell_A": [[7.785, 0.0, 0.0], [-3.81, 6.79, 0.0], [0.0, 0.0, 48.0]], "symbols": "Cu S Cu S Ag Ag Ag Ag Cu S Cu S Cu S Cu S Ag Ag Ag Ag Cu S Cu S Cu S Cu S Ag Ag Ag Ag Cu S Cu S Cu S Cu S Ag Ag Ag Ag Cu S Cu S Cu S Cu S Ag Ag Ag Ag Cu S Cu S Cu S Cu S Ag Ag Ag Ag Cu S Cu S Ti Ti Ti Ti Ti Ti Ti Ti Ti Ti Ti Ti Ti Ti Ti Ti Ti Ti Ti Ti Ti Ti Ti Ti Ti Ti Ti Ti Ti Ti Ti Ti Ti Ti Ti", "substrate_atoms": 72, "positions_from_the_learned_potential_A": [[1.91, 5.34, 7.36], [5.55, 0.66, 7.05], [3.81, 1.88, 7.28], [2.13, 3.21, 7.11], [6.68, 1.27, 9.08], [3.66, 3.82, 9.07], [4.08, 0.01, 9.23], [0.83, 3.52, 9.12], [2.26, 5.49, 11.29], [4.33, 4.39, 11.31], [4.33, 2.15, 11.35], [6.3, 0.94, 11.47], [-1.48, 5.41, 11.28], [0.42, 4.2, 11.39], [0.56, 1.9, 11.28], [2.53, 0.82, 11.12], [0.0, 0.0, 13.17], [-1.9, 3.39, 13.17], [0.08, 6.79, 13.17], [1.99, 3.39, 13.17], [3.22, 4.95, 15.2], [1.26, 6.1, 15.2], [5.12, 1.56, 15.2], [3.16, 2.71, 15.2], [-0.67, 4.95, 15.2], [-2.63, 6.1, 15.2], [1.23, 1.56, 15.2], [-0.73, 2.71, 15.2], [0.0, 0.0, 17.22], [-1.9, 3.39, 17.22], [0.08, 6.79, 17.22], [1.99, 3.39, 17.22], [2.74, 5.23, 19.25], [4.71, 4.08, 19.25], [4.65, 1.84, 19.25], [6.61, 0.69, 19.25], [-1.15, 5.23, 19.25], [0.81, 4.08, 19.25], [0.76, 1.84, 19.25], [2.72, 0.69, 19.25], [0.0, 0.0, 21.28], [-1.9, 3.39, 21.28], [0.08, 6.79, 21.28], [1.99, 3.39, 21.28], [3.22, 4.95, 23.31], [1.26, 6.1, 23.31], [5.12, 1.56, 23.31], [3.16, 2.71, 23.31], [-0.67, 4.95, 23.31], [-2.63, 6.1, 23.31], [1.23, 1.56, 23.31], [-0.73, 2.71, 23.31], [0.0, 0.0, 25.34], [-1.9, 3.39, 25.34], [0.08, 6.79, 25.34], [1.99, 3.39, 25.34], [2.33, 5.46, 27.23], [4.3, 4.27, 27.14], [4.34, 2.02, 27.2], [6.32, 0.91, 27.14], [-1.58, 5.42, 27.22], [0.4, 4.28, 27.11], [0.5, 2.02, 27.11], [2.44, 0.86, 27.26], [-0.02, 0.16, 29.35], [5.52, 2.62, 29.54], [1.33, 6.63, 29.6], [3.23, 4.34, 29.58], [0.41, 4.23, 29.39], [-1.5, 5.34, 30.13], [3.15, 1.53, 29.54], [1.09, 2.22, 30.1], [2.87, 6.19, 40.95], [6.16, 1.03, 38.79], [2.86, 6.18, 36.44], [6.14, 1.01, 34.14], [2.86, 6.09, 31.94], [5.07, 4.25, 40.95], [-3.23, 5.88, 38.79], [5.06, 4.24, 36.44], [-3.18, 5.86, 34.08], [5.05, 4.19, 31.84], [1.69, 0.37, 40.95], [1.17, 2.0, 38.79], [1.68, 0.36, 36.44], [1.14, 1.94, 34.09], [1.68, 0.34, 31.73], [-0.51, 2.31, 40.95], [-1.03, 3.94, 38.79], [-0.52, 2.3, 36.44], [-1.02, 3.91, 34.07], [-0.55, 2.18, 31.84], [0.08, 5.22, 40.95], [3.37, 0.06, 38.79], [0.07, 5.21, 36.44], [3.32, 0.09, 34.08], [0.11, 5.3, 31.91], [4.48, 1.34, 40.95], [3.96, 2.97, 38.79], [4.47, 1.33, 36.44], [3.96, 3.0, 34.16], [4.5, 1.37, 31.91], [2.28, 3.28, 40.95], [1.76, 4.91, 38.79], [2.27, 3.27, 36.44], [1.75, 4.91, 34.17], [2.24, 3.23, 31.93]], "relaxed_positions_A": [[1.91, 5.34, 7.36], [5.55, 0.66, 7.05], [3.81, 1.88, 7.28], [2.13, 3.21, 7.11], [6.68, 1.27, 9.08], [3.66, 3.82, 9.07], [4.08, 0.01, 9.23], [0.83, 3.52, 9.12], [2.26, 5.49, 11.29], [4.33, 4.39, 11.31], [4.33, 2.15, 11.35], [6.3, 0.94, 11.47], [-1.48, 5.41, 11.28], [0.42, 4.2, 11.39], [0.56, 1.9, 11.28], [2.53, 0.82, 11.12], [0.0, 0.0, 13.17], [-1.9, 3.39, 13.17], [0.08, 6.79, 13.17], [1.99, 3.39, 13.17], [3.22, 4.95, 15.2], [1.26, 6.1, 15.2], [5.12, 1.56, 15.2], [3.16, 2.71, 15.2], [-0.67, 4.95, 15.2], [-2.63, 6.1, 15.2], [1.23, 1.56, 15.2], [-0.73, 2.71, 15.2], [0.0, 0.0, 17.22], [-1.9, 3.39, 17.22], [0.08, 6.79, 17.22], [1.99, 3.39, 17.22], [2.74, 5.23, 19.25], [4.71, 4.08, 19.25], [4.65, 1.84, 19.25], [6.61, 0.69, 19.25], [-1.15, 5.23, 19.25], [0.81, 4.08, 19.25], [0.76, 1.84, 19.25], [2.72, 0.69, 19.25], [0.0, 0.0, 21.28], [-1.9, 3.39, 21.28], [0.08, 6.79, 21.28], [1.99, 3.39, 21.28], [3.22, 4.95, 23.31], [1.26, 6.1, 23.31], [5.12, 1.56, 23.31], [3.16, 2.71, 23.31], [-0.67, 4.95, 23.31], [-2.63, 6.1, 23.31], [1.23, 1.56, 23.31], [-0.73, 2.71, 23.31], [0.0, 0.0, 25.34], [-1.9, 3.39, 25.34], [0.08, 6.79, 25.34], [1.99, 3.39, 25.34], [2.18, 5.48, 27.21], [4.19, 4.35, 27.08], [4.35, 2.11, 27.2], [6.3, 0.95, 27.16], [-1.78, 5.63, 27.25], [0.23, 4.39, 26.77], [0.46, 2.11, 27.17], [2.41, 1.01, 27.47], [0.06, 0.37, 29.48], [5.6, 2.47, 29.61], [1.37, 6.52, 29.62], [3.39, 4.35, 29.58], [0.18, 4.34, 28.94], [-1.55, 5.26, 30.14], [3.06, 1.57, 29.7], [0.96, 2.76, 30.28], [3.02, 5.94, 40.95], [6.31, 0.78, 38.79], [3.01, 5.93, 36.44], [6.26, 0.74, 34.19], [2.94, 5.95, 31.92], [5.22, 4.0, 40.95], [-3.08, 5.63, 38.79], [5.21, 3.99, 36.44], [-3.11, 5.66, 34.07], [5.2, 3.98, 31.92], [1.84, 0.12, 40.95], [1.32, 1.75, 38.79], [1.83, 0.11, 36.44], [1.35, 1.69, 34.13], [1.83, 0.18, 31.78], [-0.36, 2.06, 40.95], [-0.88, 3.69, 38.79], [-0.38, 2.05, 36.44], [-0.85, 3.7, 34.1], [-0.43, 1.93, 31.99], [0.23, 4.97, 40.95], [3.52, -0.19, 38.79], [0.22, 4.96, 36.44], [3.45, -0.26, 34.04], [0.28, 4.9, 31.76], [4.63, 1.09, 40.95], [4.11, 2.72, 38.79], [4.62, 1.08, 36.44], [4.14, 2.73, 34.19], [4.6, 1.13, 31.96], [2.43, 3.03, 40.95], [1.91, 4.66, 38.79], [2.42, 3.02, 36.44], [1.85, 4.67, 34.13], [2.54, 3.02, 32.0]], "largest_force_eV_per_A": 0.057}, "notes_on_the_results": {"warnings": ["Alone, the slab of AgCuS has states deep in its gap, as a face that isn't fully reconstructed does. Its bare levels, the dipole and the work may therefore be far from a real surface's.", "The Fermi level has reached r²SCAN's own valence band, whose carriers hold it back, so the barriers are less sure. The edges are read just behind the relaxed atoms.", "The joined cell has rearranged, moving an atom of Cu in AgCuS by 2.7 Å, and another search could end elsewhere.", "Alone, the slab of AgCuS has rearranged, moving an atom of Ag by 2.1 Å. Its bare levels are that slab's, and the work is measured against it.", "In the joined cell, through much of the slab of AgCuS, some distances between neighbours have changed by about 0.4 Å beyond any strain, so it may no longer have the structure that is named."]}, "run_times": ["structure search with the learned potential PET-MAD and D3 (107 atoms): 317 s on 16 vCPUs (AMD EPYC).", "r²SCAN+rVV10 potentials and edges of a bulk crystal in our DFT code (6 atoms): 9 s on 16 vCPUs (AMD EPYC).", "HSE06 band edges of a bulk crystal in our DFT code (6 atoms): 13 s on 16 vCPUs (AMD EPYC).", "r²SCAN+rVV10 relaxation of a slab in our DFT code, 8 runs (35 to 107 atoms): 52 to 2,832 s each on 16 vCPUs (AMD EPYC, Intel Xeon).", "r²SCAN+rVV10 single point of a slab in our DFT code, 3 runs (107 atoms): 246 to 356 s each on 60 vCPUs (AMD EPYC).", "r²SCAN+rVV10 single point of a slab in our DFT code, 4 runs (35 to 72 atoms): 75 to 270 s each on 16 vCPUs (AMD EPYC, Intel Xeon)."]}